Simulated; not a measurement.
{"formula": "Zr4IrAg", "space_group": "P4/mmm", "property": "plasma frequency and Fermi velocity", "method": {"name": "r²SCAN", "program": "The DFT code and BoltzTraP2 26.3.1", "known_error": "In our tests on 28 metals, its plasma frequencies missed the measured ones by 13% in the median and were mostly too high, most of all in the magnets Fe and FeSn, at 1.7 and 2.6 times the measured."}, "notes": ["BoltzTraP2 interpolated the bands from 164 irreducible k-points. The sums over the Fermi surface are at 300 K, without spin–orbit coupling. The plasma frequency is Drude's, unscreened. All electrons are taken to have one mean free path λ, which isn't calculated. Correlations that make electrons heavier are left out."], "structure": {"cell": {"a": 3.304, "c": 11.225}, "sites": [["Zr", "2g", 0, 0, 0.3291], ["Zr", "2h", 0.5, 0.5, 0.1452], ["Ir", "1a", 0, 0, 0], ["Ag", "1d", 0.5, 0.5, 0.5]], "relaxed_in": "r²SCAN", "starting_structure": "a guess, made by putting other elements into a known structure and scaling its cell"}, "values": {"plasma_frequency_eV": 3.42, "rms_fermi_velocity_1e5_m_per_s": 3.78, "resistivity_times_mean_free_path_1e-16_ohm_m2": 17.3, "lowest_plasma_frequency_eV": 2.24, "highest_plasma_frequency_eV": 3.88, "resistivity_times_mean_free_path_along_best_axis_1e-16_ohm_m2": 13.6, "resistivity_times_mean_free_path_along_worst_axis_1e-16_ohm_m2": 39.0}, "ground_state": {"method": "r²SCAN", "program": "dft", "energy_above_hull_meV_per_atom": 56, "magnetic_order": "none"}, "notes_on_the_results": {"notes": ["The plasma frequency is 3.88 eV in the ab plane and 2.24 along c, with a root mean square of 3.42. On their own k-mesh, these sums have 0.64 states per eV and atom at the Fermi level.", "The resistivity times λ is 13.6 × 10⁻¹⁶ Ω m² in the ab plane and 39.0 along c, with a harmonic mean of 17.3."]}, "run_times": {"this_property": ["r²SCAN single point with band energies, 2 runs (6 atoms, 392 k-points): 12 s (bands at 72 k-points) and 19 s (bands at 164 k-points) on 4 vCPUs (AMD EPYC).", "r²SCAN single point with band energies (6 atoms, 392 k-points, bands at 320 k-points): 12 s on 16 vCPUs (AMD EPYC).", "BoltzTraP2, band interpolation and Boltzmann transport, 2 runs (6 atoms, 6 bands): 5 s (72 irreducible k-points) and 5 s (164 irreducible k-points) on 4 vCPUs (AMD EPYC).", "Together these used 5.9 vCPU-minutes."]}}